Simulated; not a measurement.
{"material": "Pnma Fe₃C(011) on R-3c LaAlO₃(11-20)", "family": "metals on semiconductors and insulators", "design": {"substrate": "LaAlO3", "film": "Fe3C", "fit": 1}, "method": "One abrupt interface between two stoichiometric slabs in vacuum, at 0 K, with the film strained to the substrate. Indices are on the axes of each space group's standard setting. Each crystal was relaxed beforehand in r²SCAN+rVV10 in VASP. The learned potential PET-MAD ranked its faces and endings, and with D3 chose the arrangement, and but for magnetic metals and some other magnets set the film's thinning and inner displacements and each slab's far face, which DFT holds as they are. r²SCAN+rVV10 in our DFT code (PAW, 480 eV, dipole correction) relaxed up to 6 Å on each side of the interface, and the same atoms of each slab alone, for up to three pairs of endings. The values are those of the pair with the highest work of separation less the cost of its two cuts, which is the potential's less what the bare slabs gain in DFT. Band edges are those of the unstrained bulk crystals in HSE06, plus any spin–orbit shift from r²SCAN in VASP, lined up by the atoms' potentials in each slab's middle, and followed to the interface along any field there.", "check_against_measurements": {"summary": "The barriers were compared with published measurements on 249 pairs, whatever face was measured and with a pair's two barriers related by its measured gap, and were 0.45 eV off for electrons and 0.53 for holes (root mean square), with the largest misses on wide gaps. Their differences between two substrates under one metal beat predicting none, though for electrons only narrowly without the gaps of over 5 eV, but those between two metals on one substrate didn't: they were 0.44 eV off against 0.38, though 70% of those measured at 0.2 eV or more had the right sign. The works were compared with those of 62 pairs, mostly from liquid drops on ceramics or glass and then raised by 28% (the median by which the solid metals' calculated surface energies exceed their liquids' measured surface tensions), and were 0.76 J/m² too high on average, most of all on nitrides, SiC and diamond, and their differences were worse than predicting none (1.04 against 0.54 J/m²). The dipole is unchecked. Where two metals' barriers were calculated to differ by 0.65 eV or more, the measured difference was typically a third of that, so a ranking of metals is the calculation's, and may not hold in real contacts. The 25 electron barriers that were calculated at 0.6 eV or less, with 1.5 eV or more for holes, were 0.5 eV too low on average. About a fifth of the library was added after this comparison: most of its magnets, ordered alloys and semimetals, every crystal of over 24 atoms, and those with Pr, Nd or a noble gas. Eleven electron barriers with those metals, seven of them Cr's, were then 0.77 eV off, or 0.43 without Cr on BN, which was 2.2 eV too low. Three more were stopped unfinished.", "properties": {"electron barrier": {"bar": "missed, with an error in a change of substrate of 0.63 eV, against a bar of 0.40 and 1.31 for predicting no change", "least_change_taken_as_resolved": "0.65 eV"}, "hole barrier": {"bar": "missed, with an error in a change of substrate of 0.80 eV, against a bar of 0.40 and 1.71 for predicting no change", "least_change_taken_as_resolved": "0.8 eV"}}, "failed": {"a barrier's change between two metals on one substrate": "an error of 0.44 eV, against a bar of 0.40 and 0.38 for predicting no change", "work of separation": "an error in a change of 1.04 J/m², against a bar of 0.45 and 0.54 for predicting no change"}}, "known_limit": "Against measurements of liquid metals on crystals with a gap, this method's works of separation did worse than predicting no change. They are those of ideal, clean faces, and can be many times the measured ones, above all on diamond, SiC and nitrides.", "warnings": ["r²SCAN often makes a magnetic metal's moments too large, as it may Fe₃C's.", "Nothing tests how far the two crystals would react in time, or whether this interface could be grown. Other faces, endings or oxygen contents can give very different values."], "caution": "Some of these results are doubtful; see the notes after them.", "substrate": {"formula": "LaAlO3", "space_group": "R-3c", "lattice_lengths_A": [5.35, 5.35, 13.066], "face": "(11-20)", "cells_in_the_ending": 1, "outer_planes_before_relaxing": "O₂, La₂Al₂O at 1.2 Å, O at 1.4 Å, O₄ at 2.6 Å (the cut goes through a plane of O₄, and leaves it partly filled, with O₂)", "on_the_relaxed_bare_face": "each element's outermost atom lies at a depth of 0.0 Å for O, 0.9 Å for La and 1.1 Å for Al", "hse06_gap_eV": 5.24, "r2scan_rvv10_gap_without_spin_orbit_coupling_eV": 4.34, "spin_orbit_coupling_included": true, "bare_ionisation_energy_eV": 7.54, "bare_electron_affinity_eV": 2.3}, "film": {"formula": "Fe3C", "space_group": "Pnma", "lattice_lengths_A": [5.168, 6.52, 4.538], "face": "(011)", "cells_in_the_ending": 1, "outer_planes_before_relaxing": "Fe₂, C₂ at 0.3 Å, Fe₂ at 0.7 Å, Fe₂ at 1.2 Å", "on_the_relaxed_bare_face": "each element's outermost atom lies at a depth of 0.0 Å for Fe and 0.4 Å for C", "note": "The lattice lengths are the unstrained crystal's, and the bare levels the strained film's.", "bare_work_function_eV": 3.98}, "fit": "1 cell of Fe₃C(011) on 1 of LaAlO₃(11-20), with [100] along [1-10-1], in 40.4 Å² and 134 atoms; the film is strained by +3.3% and −4.9% in the plane and +0.8% along its normal", "values": {"electron_barrier_eV": 1.31, "hole_barrier_eV": 3.94, "work_of_separation_J_per_m2": 1.44, "shortest_distance_across_A": 2.01, "interface_dipole_eV": 0.38}, "standard_errors": {"work_of_separation_J_per_m2": 0.07, "electron_barrier_eV": 0.18, "hole_barrier_eV": 0.18, "interface_dipole_eV": 0.13, "shortest_distance_across_A": 0.06}, "definitions": {"electron_barrier_eV": "The substrate's conduction edge less the Fermi level.", "hole_barrier_eV": "The Fermi level less the substrate's valence edge.", "work_of_separation_J_per_m2": "The energy to part the interface into two relaxed slabs, with the film still strained.", "shortest_distance_across_A": "The shortest distance between an atom of the substrate and one of the film.", "interface_dipole_eV": "How far joining raises the film's levels against the substrate's, from where a common vacuum level puts them.", "standard_errors": "Rough allowances for tied endings, a field in a slab, charge in r²SCAN's bands or a semimetal's gap on the k-mesh. They aren't statistical, and leave out the method's own error."}, "search": ["the learned potential PET-MAD, with D3's dispersion, relaxed 32 placings of 3 pairs of endings, and has a work of separation of 2.38 J/m² for this one", "LaAlO₃ ends, before relaxing and in one cell of its face, in O₂, La₂Al₂O at 1.2 Å, O at 1.4 Å, O₄ at 2.6 Å (the cut goes through a plane of O₄, and leaves it partly filled, with O₂)", "Fe₃C ends, before relaxing and in one cell of its face, in Fe₂, C₂ at 0.3 Å, Fe₂ at 0.7 Å, Fe₂ at 1.2 Å", "the potential has no spin, and was given Cr in place of Fe", "in the search, magnetic Fe₃C kept its bulk's structure throughout"], "other_endings": ["in the same DFT with LaAlO₃ ending in O₂, La₂Al₂O at 1.4 Å, O at 1.6 Å, O₄ at 2.8 Å (the cut goes through a plane of O₄, and leaves it partly filled, with O₂), which ranks 0.01 J/m² behind: electron barrier 1.37 eV, hole barrier 3.87 eV, dipole +0.21 eV and work of separation 1.54 J/m², with a bare ionisation energy of 7.64 eV for LaAlO₃ and Fe–O nearest across (its joined cell's furthest atom, of O, moved 0.57 Å; less sure, for the start of a reaction or of mixing)", "in the same DFT with LaAlO₃ ending in O₂, La₂Al₂O at 1.4 Å, O at 1.6 Å, O₄ at 2.8 Å (the cut goes through a plane of O₄, and leaves it partly filled, with O₂), which ranks 0.01 J/m² behind: electron barrier 1.67 eV, hole barrier 3.58 eV, dipole +0.12 eV and work of separation 1.58 J/m², with a bare ionisation energy of 7.44 eV for LaAlO₃ and Fe–O nearest across (its joined cell's furthest atom, of Fe, moved 0.44 Å; less sure, for the start of a reaction or of mixing)", "another pair of endings ties with the first, in this ranking or in the potential's alone, so its values could have come first"], "bonding": "shortest distance across 2.01 Å (Fe–O, the film's atom first); contacts within 1.17 times their covalent radii and 0.7 Å of both atoms' shortest: Fe–O 7.4 per nm² at 2.01–2.18 Å, Fe–Al 2.5 per nm² at 2.69 Å", "magnetism": ["bulk Fe₃C is ferromagnetic, with 2.4 to 2.5 µB on Fe and 7.0 µB for each formula unit, which came lowest from 7 collinear starts in VASP's r²SCAN before it was relaxed, by 139 meV for each magnetic atom; longer and non-collinear orders weren't tried, and the real crystal's may differ", "in our DFT code's spheres, which differ from VASP's, its magnetic atoms nearest the interface have 2.7 to 2.8 µB on Fe, against 2.8 µB on Fe at the bare face; inside the slab they have 2.2 to 2.6 µB on Fe", "with spins started as in the bulk, the joined cell has 118.1 µB, and its parts 118.9"], "moments_of_the_structures_atoms_bohr_magnetons": [0.0, 0.0, 0.0, -0.0, -0.0, -0.0, -0.0, 0.0, -0.0, -0.0, -0.0, -0.0, -0.0, 0.0, 0.0, 0.0, 0.0, -0.0, -0.0, -0.0, -0.0, -0.0, -0.0, 0.0, 0.0, 0.0, -0.0, -0.0, -0.0, -0.0, -0.0, -0.0, -0.0, 0.0, -0.0, -0.0, -0.0, -0.0, 0.0, 0.0, -0.0, -0.0, -0.0, -0.0, -0.0, -0.0, -0.0, 0.0, 0.0, 0.0, -0.0, -0.0, -0.0, 0.0, 0.0, -0.0, -0.0, -0.0, 0.0, 0.0, -0.01, -0.01, 0.0, -0.01, -0.01, -0.0, -0.0, 0.01, 0.07, 0.07, 2.79, 2.79, -0.13, -0.13, 2.8, 2.81, 2.5, 2.5, 2.46, 2.46, 2.38, 2.39, -0.15, -0.15, 2.22, 2.21, 2.24, 2.23, -0.15, -0.15, 2.35, 2.36, 2.5, 2.5, 2.5, 2.5, 2.37, 2.38, -0.15, -0.15, 2.23, 2.23, 2.22, 2.22, -0.15, -0.16, 2.38, 2.39, 2.56, 2.55, 2.53, 2.52, 2.34, 2.36, -0.15, -0.15, 2.17, 2.19, 2.21, 2.22, -0.16, -0.16, 2.46, 2.49, 2.44, 2.42, 2.48, 2.49, 2.85, 2.85, -0.12, -0.13, 2.67, 2.68], "structure": {"cell_A": [[5.339, 0.0, 0.0], [-0.02, 7.558, 0.0], [0.0, 0.0, 48.0]], "symbols": "O O O La La Al Al O O O O O O La La Al Al O O O O O O La La Al Al O O O O O O La La Al Al O O O O O O La La Al Al O O O O O O La La Al Al O O O O O O La La Al Al O O O Fe Fe C C Fe Fe Fe Fe Fe Fe Fe Fe C C Fe Fe Fe Fe C C Fe Fe Fe Fe Fe Fe Fe Fe C C Fe Fe Fe Fe C C Fe Fe Fe Fe Fe Fe Fe Fe C C Fe Fe Fe Fe C C Fe Fe Fe Fe Fe Fe Fe Fe C C Fe Fe", "substrate_atoms": 70, "positions_from_the_learned_potential_A": [[1.66, 3.76, 7.34], [3.66, 0.02, 7.34], [-0.01, 5.67, 8.24], [2.65, 5.67, 8.26], [2.66, 1.89, 8.3], [5.11, 7.54, 8.43], [0.2, 3.8, 8.43], [-0.01, 1.89, 8.37], [3.89, 3.82, 9.44], [1.41, 7.51, 9.45], [4.13, 7.5, 9.94], [1.18, 3.83, 9.94], [2.67, 1.89, 10.92], [-0.0, 1.89, 11.03], [-0.01, 5.67, 11.05], [2.66, 3.77, 11.02], [2.67, 0.01, 11.03], [2.65, 5.67, 11.12], [1.22, 0.08, 12.24], [4.11, 3.7, 12.24], [1.46, 3.69, 12.51], [3.87, 0.09, 12.51], [5.32, 5.67, 13.55], [2.65, 5.67, 13.7], [2.66, 1.89, 13.7], [5.32, 7.56, 13.7], [5.33, 3.78, 13.7], [5.33, 1.89, 13.85], [3.92, 3.89, 14.97], [1.39, 7.45, 14.97], [4.06, 7.45, 15.12], [1.25, 3.89, 15.12], [2.66, 1.89, 16.23], [5.33, 1.89, 16.38], [5.32, 5.67, 16.38], [2.66, 3.78, 16.38], [2.65, 7.56, 16.38], [2.65, 5.67, 16.53], [1.26, 0.11, 17.64], [4.07, 3.67, 17.64], [1.4, 3.67, 17.79], [3.93, 0.11, 17.79], [5.32, 5.67, 18.9], [2.65, 5.67, 19.05], [2.66, 1.89, 19.05], [5.32, 7.56, 19.05], [5.33, 3.78, 19.05], [5.33, 1.89, 19.2], [3.92, 3.86, 20.33], [1.39, 7.49, 20.33], [4.07, 7.48, 20.51], [1.24, 3.84, 20.51], [2.69, 1.89, 21.69], [5.33, 1.91, 21.68], [-0.01, 5.68, 21.69], [2.67, 3.79, 21.74], [2.64, 7.54, 21.74], [2.63, 5.67, 21.82], [1.21, 0.06, 22.95], [4.11, 3.79, 22.96], [1.43, 3.72, 23.26], [3.89, 7.54, 23.26], [0.01, 5.67, 24.4], [2.7, 5.55, 24.39], [2.63, 1.78, 24.38], [0.05, 0.04, 24.38], [5.29, 3.81, 24.38], [5.31, 1.9, 24.43], [3.6, 3.66, 25.57], [1.71, 7.43, 25.55], [2.25, 7.1, 40.66], [3.06, 3.32, 40.66], [2.0, 1.68, 40.34], [3.32, 5.46, 40.34], [4.92, 6.67, 40.01], [0.39, 2.89, 40.01], [3.8, 1.13, 39.49], [1.53, 4.91, 39.49], [4.2, 4.48, 38.84], [1.13, 0.7, 38.84], [3.05, 6.49, 38.33], [2.26, 2.71, 38.33], [0.66, 3.92, 37.99], [4.67, 0.14, 37.99], [0.38, 6.06, 37.67], [4.93, 2.28, 37.67], [2.26, 4.64, 36.91], [3.07, 0.86, 36.91], [1.99, 6.78, 36.58], [3.33, 3.0, 36.58], [4.93, 4.2, 36.25], [0.4, 0.43, 36.25], [3.78, 6.22, 35.74], [1.53, 2.44, 35.74], [4.2, 2.01, 35.08], [1.12, 5.79, 35.08], [3.06, 4.03, 34.57], [2.27, 0.25, 34.57], [0.66, 1.46, 34.24], [4.66, 5.23, 34.24], [0.39, 3.6, 33.91], [4.92, 7.37, 33.91], [2.26, 2.17, 33.15], [3.05, 5.95, 33.15], [1.99, 4.31, 32.83], [3.34, 0.53, 32.83], [4.94, 1.74, 32.5], [0.39, 5.52, 32.5], [3.79, 3.75, 31.98], [1.52, 7.53, 31.98], [4.19, 7.1, 31.33], [1.12, 3.32, 31.33], [3.07, 1.56, 30.81], [2.26, 5.34, 30.81], [0.65, 6.55, 30.48], [4.67, 2.77, 30.48], [0.4, 1.13, 30.16], [4.93, 4.91, 30.16], [2.25, 7.26, 29.4], [3.06, 3.48, 29.4], [2.0, 1.84, 29.07], [3.32, 5.62, 29.07], [4.92, 6.83, 28.74], [0.39, 3.05, 28.74], [3.8, 1.29, 28.22], [1.53, 5.07, 28.22], [4.2, 4.64, 27.57], [1.13, 0.86, 27.57], [3.05, 6.65, 27.06], [2.26, 2.87, 27.06], [0.66, 4.08, 26.72], [4.67, 0.3, 26.72], [0.38, 6.22, 26.4], [4.93, 2.44, 26.4]], "relaxed_positions_A": [[1.66, 3.76, 7.34], [3.66, 0.02, 7.34], [-0.01, 5.67, 8.24], [2.65, 5.67, 8.26], [2.66, 1.89, 8.3], [5.11, 7.54, 8.43], [0.2, 3.8, 8.43], [-0.01, 1.89, 8.37], [3.89, 3.82, 9.44], [1.41, 7.51, 9.45], [4.13, 7.5, 9.94], [1.18, 3.83, 9.94], [2.67, 1.89, 10.92], [-0.0, 1.89, 11.03], [-0.01, 5.67, 11.05], [2.66, 3.77, 11.02], [2.67, 0.01, 11.03], [2.65, 5.67, 11.12], [1.22, 0.08, 12.24], [4.11, 3.7, 12.24], [1.46, 3.69, 12.51], [3.87, 0.09, 12.51], [5.32, 5.67, 13.55], [2.65, 5.67, 13.7], [2.66, 1.89, 13.7], [5.32, 7.56, 13.7], [5.33, 3.78, 13.7], [5.33, 1.89, 13.85], [3.92, 3.89, 14.97], [1.39, 7.45, 14.97], [4.06, 7.45, 15.12], [1.25, 3.89, 15.12], [2.66, 1.89, 16.23], [5.33, 1.89, 16.38], [5.32, 5.67, 16.38], [2.66, 3.78, 16.38], [2.65, 7.56, 16.38], [2.65, 5.67, 16.53], [1.26, 0.11, 17.64], [4.07, 3.67, 17.64], [1.4, 3.67, 17.79], [3.93, 0.11, 17.79], [5.32, 5.67, 18.9], [2.65, 5.67, 19.05], [2.66, 1.89, 19.05], [5.32, 7.56, 19.05], [5.33, 3.78, 19.05], [5.33, 1.89, 19.2], [3.88, 3.87, 20.27], [1.43, 7.47, 20.27], [4.1, 7.48, 20.52], [1.21, 3.86, 20.52], [2.66, 1.89, 21.64], [5.33, 1.89, 21.72], [-0.01, 5.67, 21.72], [2.67, 3.79, 21.74], [2.64, 7.55, 21.74], [2.66, 5.67, 21.85], [1.19, 0.05, 22.87], [4.14, 3.73, 22.87], [1.48, 3.74, 23.29], [3.82, 7.61, 23.29], [-0.02, 5.67, 24.29], [2.67, 5.66, 24.46], [2.64, 1.88, 24.52], [0.09, 0.02, 24.32], [5.23, 3.78, 24.31], [5.34, 1.89, 24.41], [3.74, 3.75, 25.51], [1.58, 7.49, 25.49], [2.31, 7.82, 41.3], [3.12, 4.04, 41.3], [2.06, 2.4, 40.98], [3.38, 6.18, 40.98], [4.98, 7.39, 40.64], [0.45, 3.61, 40.64], [3.86, 1.84, 40.13], [1.59, 5.62, 40.13], [4.26, 5.19, 39.48], [1.19, 1.42, 39.48], [3.11, 7.21, 38.96], [2.32, 3.43, 38.96], [0.72, 4.64, 38.63], [4.73, 0.86, 38.63], [0.44, 6.78, 38.31], [5.0, 3.0, 38.31], [2.32, 5.35, 37.54], [3.13, 1.57, 37.54], [2.05, 7.49, 37.22], [3.39, 3.71, 37.22], [4.99, 4.92, 36.89], [0.46, 1.14, 36.89], [3.84, 6.94, 36.37], [1.59, 3.16, 36.37], [4.26, 2.73, 35.72], [1.18, 6.51, 35.72], [3.12, 4.74, 35.21], [2.33, 0.96, 35.21], [0.72, 2.17, 34.87], [4.72, 5.95, 34.87], [0.45, 4.31, 34.55], [4.98, 8.09, 34.55], [2.33, 2.88, 33.79], [3.11, 6.66, 33.79], [2.05, 5.02, 33.46], [3.4, 1.25, 33.46], [5.0, 2.45, 33.13], [0.45, 6.23, 33.13], [3.85, 4.47, 32.62], [1.58, 8.25, 32.62], [4.26, 7.77, 31.97], [1.17, 3.99, 31.98], [3.16, 2.27, 31.43], [2.28, 6.05, 31.43], [0.71, 7.3, 31.05], [4.73, 3.53, 31.05], [0.45, 1.85, 30.75], [5.0, 5.62, 30.75], [2.34, 8.02, 29.98], [3.08, 4.24, 29.98], [2.05, 2.53, 29.8], [3.39, 6.31, 29.78], [4.88, 7.64, 29.33], [0.56, 3.86, 29.33], [3.73, 2.26, 28.65], [1.7, 6.01, 28.66], [4.26, 5.44, 28.2], [1.2, 1.67, 28.19], [3.03, 7.66, 27.31], [2.42, 3.92, 27.25], [0.68, 4.91, 27.43], [4.76, 1.14, 27.46], [0.31, 7.02, 26.97], [5.13, 3.23, 26.94]], "largest_force_eV_per_A": 0.078}, "notes_on_the_results": {"warnings": ["LaAlO₃'s bare levels, and so the dipole, are those of its partly filled plane, and may be far from a real surface's. So may the line-up, where the crystals hardly bond.", "The crystals have begun to react or mix, and the values include that. These atoms have lost at least half of their shortest bonds to their own crystal, and are bonded to the other: 1 Fe of Fe₃C (from C to La) and 1 Fe of Fe₃C (from C to O)."]}, "run_times": ["structure search with the learned potential PET-MAD and D3 (134 atoms): 589 s on 16 vCPUs (AMD EPYC).", "r²SCAN+rVV10 potentials and edges of a bulk crystal in our DFT code (10 atoms): 9 s on 16 vCPUs (Intel Xeon).", "HSE06 band edges of a bulk crystal in our DFT code (10 atoms): 6 s on 16 vCPUs (AMD EPYC).", "r²SCAN+rVV10 relaxation of a slab in our DFT code, 11 runs (64 to 134 atoms): 40 to 2,962 s each on 16 vCPUs (AMD EPYC, Intel Xeon).", "r²SCAN+rVV10 single point of a slab in our DFT code, 3 runs (134 atoms): 258 to 290 s each on 60 vCPUs (AMD EPYC, Intel Xeon).", "r²SCAN+rVV10 single point of a slab in our DFT code, 4 runs (64 to 70 atoms): 51 to 339 s each on 16 vCPUs (AMD EPYC, Intel Xeon)."]}